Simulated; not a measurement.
{"formula": "LaNi2Ge", "space_group": "Pmma", "property": "plasma frequency and Fermi velocity", "method": {"name": "r²SCAN", "program": "The DFT code and BoltzTraP2 26.3.1", "known_error": "In our tests on 28 metals, its plasma frequencies missed the measured ones by 13% in the median and were mostly too high, most of all in the magnets Fe and FeSn, at 1.7 and 2.6 times the measured."}, "notes": ["BoltzTraP2 interpolated the bands from 1653 irreducible k-points. The sums over the Fermi surface are at 300 K, without spin–orbit coupling. The plasma frequency is Drude's, unscreened. All electrons are taken to have one mean free path λ, which isn't calculated. Correlations that make electrons heavier are left out."], "structure": {"cell": {"a": 5.235, "b": 3.988, "c": 6.844}, "sites": [["La", "2e", 0.25, 0, 0.3022], ["Ni", "2b", 0, 0.5, 0], ["Ni", "2e", 0.25, 0, 0.8891], ["Ge", "2f", 0.25, 0.5, 0.7026]], "relaxed_in": "r²SCAN", "starting_structure": "a guess, made by putting other elements into a known structure and scaling its cell"}, "values": {"plasma_frequency_eV": 3.73, "rms_fermi_velocity_1e5_m_per_s": 3.46, "resistivity_times_mean_free_path_1e-16_ohm_m2": 12.9, "lowest_plasma_frequency_eV": 3.11, "highest_plasma_frequency_eV": 4.18, "resistivity_times_mean_free_path_along_best_axis_1e-16_ohm_m2": 10.4, "resistivity_times_mean_free_path_along_worst_axis_1e-16_ohm_m2": 18.2}, "ground_state": {"method": "r²SCAN", "program": "dft", "energy_above_hull_meV_per_atom": 18, "magnetic_order": "none"}, "notes_on_the_results": {"notes": ["The plasma frequency is 4.18 eV along b, 3.81 along a and 3.11 along c, with a root mean square of 3.73. On their own k-mesh, these sums have 0.79 states per eV and atom at the Fermi level.", "The resistivity times λ is 10.4 × 10⁻¹⁶ Ω m² along b, 12.4 along a and 18.2 along c, with a harmonic mean of 12.9."]}, "run_times": {"this_property": ["r²SCAN single point with band energies (8 atoms, 320 k-points, bands at 100 k-points): 28 s on 4 vCPUs (Intel Xeon).", "r²SCAN single point with band energies, 7 runs (8 atoms, 320 k-points): from 10 s (bands at 320 k-points) to 21 s (bands at 827 k-points) on 16 vCPUs, summing to 1.9 min.", "BoltzTraP2, band interpolation and Boltzmann transport, 4 runs (8 atoms, 7 bands): from 3 s (100 irreducible k-points) to 14 s (1,653 irreducible k-points) on 4 vCPUs, summing to 25 s.", "Together these used 33 vCPU-minutes."]}}